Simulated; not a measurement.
{"property": "nucleation of a metal on a surface: a small cluster, flat against heaped", "metal": "In", "atoms": 5, "substrate": "bare Si(100), with buckled dimers (p(2×2))", "series": ["In clusters on bare Si(100), with buckled dimers (p(2×2)), by the number of atoms", "Clusters of 5 atoms on bare Si(100), with buckled dimers (p(2×2)), by the metal", "Clusters of 5 In atoms, by the substrate"], "slab": "The slab was cut from the bulk crystal, with 7 atomic layers and an H-capped back. The lowest 2 layers and their H are held. Its cell has 72 atoms. The p(2×2) buckling stands in for the real face's closely related c(4×2).", "method": "Plane-wave PAW DFT, with a dipole correction, a 2×2 k-mesh shifted off Γ and 0.03 eV of Gaussian smearing, from which the energies are extrapolated to none. r²SCAN+rVV10 (cutoff 510 eV) chose the structures. PBEsol (510 eV) and rev-vdW-DF2 (510 eV) relaxed those again wherever they give a value, with no wider search. All are on r²SCAN+rVV10's lattice. In the DFT code each final energy had a search for lower electronic states with collinear spins, which doesn't try every magnetic order. There is no spin–orbit, zero-point or thermal term, and no vibrations were calculated. The free atom is in each method's lowest state, which needn't be the real atom's.", "search": "The learned potentials PET-MAD-S v1.6.0 and PET-OMat-S v1.0.0 (with D3) and a third one relaxed 470 random, grown and altered starts, and any that split or came within 4.3 Å of its periodic image was dropped. r²SCAN+rVV10 at 450 eV on a 1×1 k-mesh shifted off Γ began to relax 20 of their low structures, and went on with 3, of which 2 had the full settings. A potential also chose some of the relaxations' steps, but every structure here ends on DFT's own forces (at most 0.06 eV/Å, or 0.08 in the other relaxed methods). In rev-vdW-DF2 the lone adatom is a lower one, at another site or spin than the one that is printed, from a separate search for its diffusion in the same cell. The clusters had no such search, so that is left out of the agreement on the binding's sign.", "definitions": "A cluster is heaped if an atom sits on top of others, or stands over 1.2 Å above one and clearly further from the slab, so an upright one counts. Any other is called flat, and can be tilted, puckered or even three-dimensional. Either may be a saddle. One under which a bond of the slab has parted counts apart, as reacted. Reactions, alloying and defects weren't searched for. But for their difference, the energies are of the lower of flat and heaped, and a positive binding is a gain.", "known_errors": "This method missed our own marks against measurements. In r²SCAN+rVV10, dimers' binding on metals had a median error of 47% (0.09 eV; always guessing the measured median gives 34%), too strong in 6 of 14, with the right sign in 10 of 11 changes over 0.1 eV. Lone atoms' binding, nearly all on metals, had a median error of 26% (0.53 eV; always guessing the measured median gives 15%), too strong in 21 of 26, with the right sign in 48 of 62 changes over 0.1 eV. Whether the flat cluster of six is the lower gave the observed wetting in 50 of 59 pairs, and wrongly said 'wets' in 9 and 'does not wet' in 0, while guessing that metals alone are wetted gets 50. No nitride, silica or passivated face was among these. A search of twice the effort from another seed, on 25 random pairs of this sort, ended over 0.1 eV lower for 8 of 129 structures and as much higher for 1 (by at most 1.2 eV, or 11% of that one's binding against free atoms). It found 6 forms that the first hadn't, and missed 3. With a denser mesh (and a metal one layer thicker) or a wider sheet, the binding per atom of 12 clusters of four against free atoms moved by at most 0.09 eV (2%). Heaped less flat moved by at most 0.11 eV (10% of its mean size), but for one case whose new search missed the lowest heap, by 2.0 eV.", "doubts": ["Some of these results are doubtful; see the notes after them."], "note": "Its flat form's atoms differ in height by 1.2 Å, so that form isn't a level layer.", "energies_eV": {"heaped less flat, for the whole cluster (positive if flat is lower)": {"r²SCAN+rVV10": 0.16, "rev-vdW-DF2": 0.27}, "binding per atom, against lone adatoms": {"r²SCAN+rVV10": 0.37, "PBEsol": 0.22, "rev-vdW-DF2": 0.24}, "binding of the last atom, against a lone adatom": {"r²SCAN+rVV10": 0.79, "PBEsol": 0.5, "rev-vdW-DF2": 0.5}, "binding per atom, against free atoms": {"r²SCAN+rVV10": 3.13, "PBEsol": 3.1, "rev-vdW-DF2": 2.83}, "binding against two clusters, of 3 and 2 atoms": {"r²SCAN+rVV10": 0.0, "PBEsol": 0.44, "rev-vdW-DF2": 0.45}}, "agreement_on_the_sign": {"heaped less flat, for the whole cluster (positive if flat is lower)": "all 2 methods agree", "binding per atom, against lone adatoms": "all 2 methods agree"}, "changes_of_form": ["In PBEsol the heaped cluster became flat."], "structures_in_r²SCAN+rVV10": {"surface_cell_ang": [[10.87, 0.0], [0.0, 10.87]], "flat": {"shape": "planar", "raised_atoms": 0, "distances_between_neighbours_ang": [2.88, 2.88, 3.14, 3.14], "each_atom's_nearest_in_the_slab_ang": ["Si 2.66, Si 2.80, Si 3.04", "Si 2.66, Si 2.80, Si 3.04", "Si 2.66, Si 2.67, Si 2.98", "Si 2.66, Si 2.67, Si 2.98", "Si 2.98, Si 2.98"], "heights_over_the_clean_slab's_highest_atom_but_H_ang": [1.38, 1.38, 1.23, 1.23, 2.42], "largest_move_of_a_slab_atom_but_H_ang": 0.61, "atoms'_Hirshfeld_moments_muB": [0.1, 0.1, 0.0, 0.0, 0.3], "moment_of_the_cell_muB": 1.0, "highest_filled_and_lowest_empty_level_on_the_mesh_from_the_vacuum_eV": [-4.27, -3.9], "binding_within_the_cluster_lifted_off_and_frozen_eV": 5.13, "binding_of_that_frozen_cluster_to_the_slab_eV": 10.55, "distance_to_its_periodic_image_ang": 5.0, "atoms_from_its_middle_ang": ["In -1.33 1.92 -0.15", "In 1.92 -1.33 -0.15", "In 3.87 -3.44 -0.30", "In -3.44 3.87 -0.30", "In -1.02 -1.02 0.89"], "nearest_slab_atoms_ang": ["Si 2.41 0.72 -1.77", "Si 0.72 2.41 -1.76", "Si 3.53 -5.63 -1.77", "Si -5.63 3.53 -1.76", "Si 6.10 -3.06 -1.73", "Si -3.06 6.10 -1.73", "Si -1.92 -0.23 -1.84", "Si -0.23 -1.92 -1.84", "Si 4.41 -3.93 -3.19", "Si -3.93 4.41 -3.19", "Si 1.54 -1.01 -3.15", "Si -1.01 1.54 -3.15"]}, "heaped": {"shape": "planar", "raised_atoms": 1, "distances_between_neighbours_ang": [2.8, 2.8, 2.84, 2.84], "each_atom's_nearest_in_the_slab_ang": ["Si 2.74, Si 2.74, Si 3.11", "Si 3.58", "Si 2.74, Si 2.74, Si 3.11", "Si 2.64, Si 2.65, Si 2.98", "Si 2.64, Si 2.65, Si 2.98"], "heights_over_the_clean_slab's_highest_atom_but_H_ang": [1.34, 2.6, 1.34, 1.28, 1.28], "largest_move_of_a_slab_atom_but_H_ang": 0.58, "atoms'_Hirshfeld_moments_muB": [0.1, 0.1, 0.1, 0.0, 0.0], "moment_of_the_cell_muB": 1.0, "highest_filled_and_lowest_empty_level_on_the_mesh_from_the_vacuum_eV": [-3.81, -3.54], "binding_within_the_cluster_lifted_off_and_frozen_eV": 5.29, "binding_of_that_frozen_cluster_to_the_slab_eV": 10.22, "distance_to_its_periodic_image_ang": 4.7, "atoms_from_its_middle_ang": ["In -1.80 1.80 -0.23", "In 0.00 0.00 1.03", "In 1.80 -1.80 -0.23", "In 3.78 -3.78 -0.29", "In -3.78 3.78 -0.29"], "nearest_slab_atoms_ang": ["Si 5.88 -3.29 -1.81", "Si -5.88 3.28 -1.81", "Si -3.29 5.88 -1.81", "Si 3.29 -5.88 -1.81", "Si -2.14 -0.42 -1.81", "Si -0.42 -2.14 -1.81", "Si 0.41 2.14 -1.81", "Si 2.14 0.42 -1.81", "Si -4.15 4.15 -3.22", "Si 4.15 -4.15 -3.22", "Si -1.25 1.25 -3.24", "Si 1.25 -1.25 -3.24"]}}, "lone_adatom": {"binding_against_the_free_atom_eV": {"r²SCAN+rVV10": 2.76, "PBEsol": 2.89, "rev-vdW-DF2": 2.58}, "in_r²SCAN+rVV10": {"each_atom's_nearest_in_the_slab_ang": ["Si 2.72, Si 2.74, Si 3.05"], "heights_over_the_clean_slab's_highest_atom_but_H_ang": [1.41], "largest_move_of_a_slab_atom_but_H_ang": 0.42, "bader_charge_e": 0.44, "atoms'_Hirshfeld_moments_muB": [0.0], "moment_of_the_cell_muB": 1.0, "highest_filled_and_lowest_empty_level_on_the_mesh_from_the_vacuum_eV": [-4.73, -4.32]}}, "free_atom's_unpaired_electrons": {"r²SCAN+rVV10": 1.0, "PBEsol": 1.0, "rev-vdW-DF2": 1.0, "HSE06+D3(BJ)": 1.0}, "clean_slab_in_r²SCAN+rVV10": {"band_edges_from_the_vacuum_on_a_2x2_mesh_through_Gamma_eV": [-5.36, -4.98]}, "other_runs": "Those of the lone adatom, the clean slab and the other references are in this pair's record of two atoms, and each smaller cluster's in its own.", "notes_on_the_results": {"doubts": ["The program questioned the state or energy of the lone adatom in HSE06+D3(BJ) (dispersion_reference_change), the flat cluster of 4 in HSE06+D3(BJ) (dispersion_reference_change), the heaped cluster of 4 in HSE06+D3(BJ) (dispersion_reference_change) and the clean slab in HSE06+D3(BJ) (dispersion_reference_change)."]}, "run_times": ["relaxations with a learned potential, and not DFT, 5 runs (77 atoms): 1 to 19 s each on one shared H100.", "search for a cluster's structures on the learned potential PET-MAD-S v1.6.0 (77 atoms): 400 s on 8 vCPUs (AMD EPYC).", "search for a cluster's structures on the learned potential PET-OMat-S v1.0.0 (77 atoms): 385 s on 8 vCPUs (AMD EPYC).", "r²SCAN+rVV10 points of a first look at a cluster, in the DFT code, 7 runs (77 atoms): 69 to 187 s each on 8 vCPUs (AMD EPYC, AMD EPYC 9755, Intel Xeon).", "r²SCAN+rVV10 points of a first look at a cluster (first steps chosen on PET-MAD-S v1.6.0, corrected to them), in the DFT code, 8 runs (77 atoms): 85 to 205 s each on 8 vCPUs (AMD EPYC, AMD EPYC 9755, Intel Xeon).", "r²SCAN+rVV10 points of a first look at a cluster (first steps chosen on PET-OMat-S v1.0.0, corrected to them), in the DFT code, 5 runs (77 atoms): 91 to 138 s each on 8 vCPUs (AMD EPYC, AMD EPYC 9755).", "r²SCAN+rVV10 points that relax a cluster, in the DFT code (77 atoms): 89 s on 8 vCPUs (Intel Xeon).", "r²SCAN+rVV10 points that relax a cluster (first steps chosen on PET-MAD-S v1.6.0, corrected to them), in the DFT code (77 atoms): 251 s on 8 vCPUs (AMD EPYC).", "r²SCAN+rVV10 points that relax a cluster, with the search for lower states, in the DFT code, 2 runs (77 atoms): 162 to 209 s each on 16 vCPUs (AMD EPYC).", "PBEsol points that relax a cluster, with the search for lower states, in the DFT code, 2 runs (77 atoms): 73 to 301 s each on 16 vCPUs (AMD EPYC, Intel Xeon).", "rev-vdW-DF2 points that relax a cluster, with the search for lower states, in the DFT code, 2 runs (77 atoms): 193 to 339 s each on 16 vCPUs (AMD EPYC, Intel Xeon).", "r²SCAN+rVV10 single points of a cluster lifted off its slab, with the search for lower states, in the DFT code, 2 runs (5 atoms): 296 to 625 s each on 8 vCPUs (AMD EPYC, Intel Xeon)."]}